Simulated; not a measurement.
{"formula": "La5Si2B8", "space_group": "P4/mbm", "property": "Bader charges", "method": {"name": "r²SCAN, with Bader's analysis of the density", "program": "our DFT code", "known_error": "In our tests on over 100 crystals, our DFT code's and VASP's mean charges of an element differed by 0.01 e in the median, and by about 0.3 e at most, in perchlorates, where our DFT code's match a calculation with all the electrons."}, "notes": ["Sites are numbered by element in the order of the structure's list, and are given only where an element's atoms differ by 0.05 e or more.", "A Bader charge is not an oxidation state: in a salt it's usually smaller, and in an alloy it also counts how the atoms share the space.", "Our own script averages the atoms' charges, and gives any maximum of the density on a bond between two like atoms of a non-metal or metalloid to those atoms.", "Electrons between the atoms, as in an electride, count as an atom's unless the density has a maximum there."], "structure": {"cell": {"a": 7.468, "c": 8.986}, "sites": [["La", "2a", 0, 0, 0], ["La", "8k", 0.1795, 0.6795, 0.2794], ["Si", "4g", 0.3902, 0.8902, 0], ["B", "4e", 0, 0, 0.3572], ["B", "4h", 0.4068, 0.9068, 0.5], ["B", "8j", 0.0394, 0.1698, 0.5]], "relaxed_in": "r²SCAN", "starting_structure": "a guess, made by putting other elements into another crystal's structure, and relaxing or resizing it with learned potentials"}, "values": {"mean_charges_e": {"La": 1.44, "Si": -1.39, "B": -0.55}, "charges_of_unlike_sites_e": {"La1": 1.3, "La2": 1.47, "B1": -0.78, "B2": -0.53, "B3": -0.45}, "mean_basin_volumes_Å3": {"La": 21.8, "Si": 28.4, "B": 10.6}}, "ground_state": {"method": "r²SCAN", "program": "our DFT code", "energy_above_hull_meV_per_atom": 54, "magnetic_order": "none"}, "run_times": {"this_property": ["Our DFT code, r²SCAN single point with Bader charges (30 atoms, 192 k-points): 23 s on 16 vCPUs (AMD EPYC)."]}}